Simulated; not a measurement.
{"property": "how strain changes a point defect's energies", "host": "zinc-blende GaAs", "formula": "GaAs", "defect": "an interstitial Li", "symbol": "Li_i", "method": "Plane-wave PAW DFT, in a supercell of 256 sites with one k-point away from Γ, Gaussian smearing of 0.01 eV and no symmetry, at 0 K and without vibrations, dispersion or spin–orbit coupling. Each charge starts from its own lowest site, structure and spin, which a search of many sites, rebonded shapes and random moves had found in r²SCAN and HSE06, without strain and with an older build. HSE06 relaxed the atoms to 0.005 eV/Å without strain, and to 0.01 at each strain of the series. DD-r²SCAN and r²SCAN each moved the atoms again, without strain. Each method has its own lattice and elastic constants, and its cutoff's middle is 390 eV in HSE06, 450 eV in DD-r²SCAN and 450 eV in r²SCAN. DD-r²SCAN is a dielectric-dependent global hybrid on r²SCAN, whose 8.6% of exact exchange is the inverse of r²SCAN's optical permittivity. G₀W₀ gives only the slope of the host's gap, on r²SCAN's orbitals and lattice and among 6×6×6 k-points, and warned that its gap or screening isn't converged. Each relaxed cell was searched for lower electronic states. A strained one starts from the unstrained structure and magnetic order, so another form may come lower under strain. Dipoles come from the stress less the perfect supercell's, averaged over the defect's own symmetry. Charged formation energies have Kumagai and Oba's correction, with r²SCAN's static permittivity and its slope in the strain. Their dipoles take the band edge's own slope, in place of the program's estimated offset.", "known_error": "Against measurements, and as a share of their mean size, HSE06 missed the volumes of 12 dopants in Si, Ge, GaAs and diamond by 20% on average, the pressure shifts of 16 levels in Si, Ge, GaAs and InP by 19%, and the traceless dipoles of 6 defects in Si and diamond by 26%, with every clear sign right. Most of those levels' shifts are largely the band's own. No other host was checked, and so no oxide or nitride.", "definitions": "Strain and stress are positive in tension. The conventional cell's a lies along x and its b in the plane of x and y, and tensors are listed as xx, yy, zz, yz, xz and xy. The elastic dipole is minus the formation energy's slope in the strain, with the atoms' chemical potentials fixed. The relaxation volume is that energy's slope in the pressure, where 1 Å³ is 6.24 meV/GPa. It's the crystal's change of volume at a fixed number of sites. An atom's listed neighbours are only its nearest, and may leave out bonds that are over about a tenth longer. A charged defect's values depend on where its electrons go, and have the Fermi level tied to the valence band's top unless they name the conduction band. Where a strain splits either edge, dipoles and slopes take its mean, while the series takes the highest valence state and the lowest conduction one. Under biaxial strain the crystal is a film on the named plane with a free face, and under uniaxial stress a bar along the named direction with free sides, both by linear elasticity.", "notes": [], "host_crystal": {"space_group": "F-43m", "a_b_c_Å": {"HSE06": [5.684, 5.684, 5.684], "DD-r²SCAN": [5.658, 5.658, 5.658], "r²SCAN": [5.668, 5.668, 5.668]}, "volume_per_atom_Å3": {"HSE06": 22.95, "DD-r²SCAN": 22.64, "r²SCAN": 22.76}, "bulk_modulus_GPa": {"HSE06": 72, "DD-r²SCAN": 75, "r²SCAN": 72}, "elastic_constants_in_HSE06_GPa": {"C11": 117, "C12": 50, "C44": 60}, "band_gap_eV": {"HSE06": 1.28, "DD-r²SCAN": 1.4, "r²SCAN": 0.96}, "gap_under_pressure_meV_per_GPa": {"HSE06": 117.0, "DD-r²SCAN": 113.9, "r²SCAN": 110.7, "G₀W₀": 123.9}, "dipole_to_add_per_unit_charge_for_the_conduction_band_in_HSE06_eV": [8.4, 8.4, 8.4, 0.0, 0.0, 0.0]}, "states": [{"charge": 1, "net_spin_μB": 0, "structure_in_HSE06": {"point_group_within_0.04_Å": "-43m", "in_words": "One Li lies between the sites, with 4 As at 2.50 Å and 6 Ga at 2.90 Å.", "nearest_atoms_Å": ["Li 0.00 0.00 0.00", "As 1.45 -1.45 -1.45", "As -1.45 1.45 -1.45", "As -1.45 -1.45 1.45", "As 1.45 1.45 1.45", "Ga 0.00 -2.90 0.00", "Ga 2.90 0.00 0.00", "Ga 0.00 2.90 0.00", "Ga -2.90 0.00 0.00", "Ga 0.00 0.00 2.90", "Ga 0.00 0.00 -2.90"]}, "Bader_charges_and_volumes_in_HSE06": "Li +0.86 e and 3.3 Å³; the perfect host's As -0.82 e and 29.4 Å³; the perfect host's Ga +0.82 e and 16.5 Å³", "elastic_dipole_eV": {"HSE06": [4.1, 4.1, 4.1, 0.0, 0.0, 0.0], "DD-r²SCAN": [4.3, 4.3, 4.3, 0.0, 0.0, 0.0], "r²SCAN": [4.3, 4.3, 4.3, 0.0, 0.0, 0.0]}, "relaxation_volume_Å3": {"HSE06": 9.1, "DD-r²SCAN": 9.3, "r²SCAN": 9.6}, "relaxation_volume_with_the_Fermi_level_at_the_conduction_band_Å3": {"HSE06": 27.9, "DD-r²SCAN": 27.5, "r²SCAN": 27.3}, "slopes_of_the_formation_energy": {"meV_per_%_of_biaxial_strain": {"(0 0 1)": {"HSE06": -47, "DD-r²SCAN": -50, "r²SCAN": -50}}, "meV_per_%_of_strain_under_uniaxial_stress": {"[1 1 0]": {"HSE06": -23, "DD-r²SCAN": -24, "r²SCAN": -24}}}}], "agreement_of_the_methods": "Each of the defect's volumes and slopes has 3 methods. Of the 4 that aren't close to zero, they agree on every sign, and their range is a median 5% of the largest size.", "series_in_HSE06": {"hydrostatic_pressure": {"volume_change_%": [-1.5, 0.0, 1.5], "pressure_GPa": [1.12, 0.0, -1.04], "band_gap_eV": [1.413, 1.285, 1.158], "charge_+1": {"change_in_formation_energy_meV": [62, 0, -59], "the_same_at_the_conduction_band_meV": [190, 0, -186], "mean_distance_from_Li_to_its_4_nearest_As_Å": [2.492, 2.504, 2.515]}}, "biaxial_strain_on_(0 0 1)": {"strain_%": [-2.0, -1.0, 0.0, 1.0, 2.0], "stress_GPa": [-2.67, -1.29, 0.0, 1.2, 2.32], "volume_change_per_unit_strain": 1.15, "band_gap_eV": [1.392, 1.342, 1.285, 1.114, 0.947], "rise_of_the_valence_top_beyond_its_mean_slope_meV": [82, 39, 0, 72, 141], "what_spin–orbit_coupling_would_add_to_that_rise_meV": [1, 1, 0, -29, -48], "charge_+1": {"change_in_formation_energy_meV": [181, 87, 0, 26, 51], "the_same_at_the_conduction_band_meV": [289, 144, 0, -144, -286], "mean_distance_from_Li_to_its_4_nearest_As_Å": [2.486, 2.495, 2.504, 2.512, 2.521]}}, "uniaxial_stress_along_[1 1 0]": {"strain_%": [-1.0, 0.0, 1.0], "stress_GPa": [-1.25, 0.0, 1.19], "volume_change_per_unit_strain": 0.56, "band_gap_eV": [1.27, 1.285, 1.2], "rise_of_the_valence_top_beyond_its_mean_slope_meV": [59, 0, 34], "what_spin–orbit_coupling_would_add_to_that_rise_meV": [-24, 0, -7], "charge_+1": {"change_in_formation_energy_meV": [83, 0, 12], "the_same_at_the_conduction_band_meV": [68, 0, -73], "mean_distance_from_Li_to_its_4_nearest_As_Å": [2.499, 2.504, 2.508]}}}, "run_times": ["HSE06 relaxation and search for lower states of the perfect supercell, in the DFT code (256 atoms): 90 s on one H200.", "HSE06 relaxation and search for lower states, in the DFT code (257 atoms): 97 s on one H200.", "HSE06 relaxations and searches for lower states under strain of the perfect supercell, in the DFT code, 3 runs (256 atoms): 169 to 311 s each on one H200.", "HSE06 relaxations and searches for lower states under strain, in the DFT code (257 atoms): 662 s on one H200.", "DD-r²SCAN relaxation and search for lower states of the perfect supercell, in the DFT code (256 atoms): 122 s on one H200.", "DD-r²SCAN relaxation and search for lower states, in the DFT code (257 atoms): 120 s on one H200.", "r²SCAN relaxation and search for lower states of the perfect supercell, in the DFT code (256 atoms): 281 s on 32 vCPUs (AMD EPYC).", "r²SCAN relaxation and search for lower states, in the DFT code (257 atoms): 424 s on 32 vCPUs (AMD EPYC)."]}